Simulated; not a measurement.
{"property": "cleavage with guests", "host": "C", "host_structure": "diamond-cubic", "plane": "(1 1 1)", "guest": "H between sites", "coverage": "9.12 per nm², which is 1 in 2 of the plane's own cells", "series": ["The cleavage of diamond-cubic C on (1 1 1), with guests between sites, 1 in 2 cells", "The cleavage of diamond-cubic C on (1 1 1), with H between sites"], "definition": "The guests lie in an ordered sheet at the cut. The work of separation is the energy to part the crystal at a cut, per unit area, and so is the sum of the two new faces' energies. The rigid one moves the two sides apart with no atom relaxed, and the traction is its slope with the opening. The relaxed work's change for each guest is the guest's energy on the new face less that in the crystal, which is the segregation energy in Rice and Wang's theory of embrittlement. A negative one weakens the crystal. The number of guests is fixed, as in a fast fracture, and every cell is neutral. The relaxed work takes them from their lowest form in the crystal to their lowest on a face, and the rigid one parts the crystal as it has relaxed around them. The rigid values are those of one cut. The cut one layer further along, or one that leaves the guests on the other half, can be weaker. Other defects of the same atoms in the crystal, such as a guest on a host atom's site, with that atom pushed out, weren't searched, and may be lower. The z axis is the plane's normal, so a slab's upper face is (1 1 1).", "method": "r²SCAN in VASP 6.6.1 (a patched build), on 20 sites that are 10.3 Å thick, in a cell of 2.52 × 4.36 Å, with about 12.5 Å of vacuum once they're apart. The learned potential PET-MAD ranked the plane's cuts, of which r²SCAN's lowest was taken, and searched the clean faces for a reconstruction in this cell. It then relaxed the guest from a grid over the faces and from just under them, and from the crystal's empty spheres and bonds near the cut, in 200 relaxations. r²SCAN relaxed the lowest forms, and every value and structure here is DFT's. In the crystal the plane's lattice and the cell's lean were held, and its height relaxed on the coarser mesh, so the traction at no opening isn't quite zero. Moments were tried with the guest in the crystal. Proposed forms in which a layer peels off, or a whole dense plane of a clean face slides onto other sites, were left out, since in a metastable crystal they begin another phase. The slab's middle, with 4 of its atoms, was held as in the crystal. The rest was relaxed on 32 k-points, and the energy is on 96 k-points, with Gaussian smearing of 0.1 eV and, where its faces differ, a dipole correction. A relaxation had that only if the slab has a gap and its two vacuum levels differ by over 1 eV. The closed cell has the same points in the plane, and its cut was opened by lengthening its third vector, with fewer points along that as it opens. All values are from plane waves to 600 eV and the PAW datasets C_GW_new and H_GW. Stresses were corrected for the basis's Pulay stress. Moments, parallel on each face, were tried on the atoms that lose bonds, in the rigid cut and in any low slab with a gap under 0.6 eV. A magnetic state is given if it's over 4 meV lower, so where moments are just setting in, a traction can be too high by a few per cent of the peak. PBEsol and r²SCAN+rVV10 repeated the key energies, and the traction at r²SCAN's peak, as single points on its structures, strained to their own lattices, but for r²SCAN+rVV10, which is on r²SCAN's. HSE06 repeated the relaxed work on the unstrained structures and 18 k-points, with r²SCAN's change to the finer mesh added. The other functionals had the starting moments of r²SCAN's magnetic states, and tried no others. Bader's charges are from critic2. Neighbours are listed out to 1.88 Å, or to 1.22 times the nearest one's distance if that is more, and gaps are those on the k-mesh. There is no spin–orbit coupling, zero-point motion or temperature.", "known_errors": "Values of this sort haven't been checked against measurements. In a few tests, a finer k-mesh, a thicker slab or single points in a second code, our DFT code, moved a guest's change in the relaxed work by about 0.01 eV, or under 1% of its cell's work. A harder search of 9 random cases moved none by over 0.01 eV. Those forms are included, but a face, or a guest on a site, may have a lower one too. The changes in the rigid work and the traction depend far more on the guest's form, and on how it lies to the cut: with N in AlN, two equally low forms give the first as 0.0 and −1.0 eV. ", "doubts": ["Some of these results are doubtful; see the notes after them."], "change_in_the_relaxed_work_eV_per_guest": {"r2SCAN": -5.05, "PBEsol": -4.73, "r2SCAN+rVV10": -5.1, "HSE06": -5.36}, "agreement_on_that_change": "The methods agree on the sign. They span 0.63 eV, or 12% of their mean size.", "change_in_the_relaxed_work_percent": {"r2SCAN": -95.6, "PBEsol": -90.0, "r2SCAN+rVV10": -88.2, "HSE06": -95.2}, "change_in_the_rigid_work_eV_per_guest": {"r2SCAN": -4.98, "PBEsol": -5.25, "r2SCAN+rVV10": -5.03}, "change_in_the_peak_traction_percent": {"r2SCAN": -61.3, "PBEsol": -57.4, "r2SCAN+rVV10": -60.3}, "agreement_on_the_traction's_change": "The methods agree on the sign. They span 3.9 percentage points, or 7% of their mean size.", "relaxed_work_of_separation_J_per_m2": {"with_guests": {"r2SCAN": 0.337, "PBEsol": 0.77, "r2SCAN+rVV10": 1.002, "HSE06": 0.398}, "clean": {"r2SCAN": 7.72, "PBEsol": 7.69, "r2SCAN+rVV10": 8.46, "HSE06": 8.23}}, "peak_traction_GPa": {"with_guests": {"r2SCAN": 41.3, "PBEsol": 45.3, "r2SCAN+rVV10": 43.0}, "clean": {"r2SCAN": 106.9, "PBEsol": 106.3, "r2SCAN+rVV10": 108.1}}, "cut": {"bonds_broken_in_the_cell": "2 C–C of 1.54 Å", "outermost_atoms": "2 C on both faces", "gap_between_its_atomic_planes_ang": 1.54}, "perfect_crystal_r2SCAN": {"space_group": "Fd-3m (227)", "conventional_cell_to_which_the_indices_refer": {"a_ang": 3.558}, "gap_eV": 4.36, "atoms": [{"element": "C", "neighbours_ang": "4 C at 1.541", "bader_charge_e": 0.0}]}, "guest_in_the_crystal_r2SCAN": {"distance_from_the_cut's_middle_ang": 0.0, "neighbours_ang": "2 C at 1.202", "bader_charge_e": 0.13, "moment_muB": 0.03, "expansion_along_the_normal_ang": 0.5, "gap_eV": 0.38, "starts_on_the_coarser_mesh": [{"start": "one of the search's", "energy_eV": 0.1, "distance_from_the_cut's_middle_ang": 0.0, "neighbours_ang": "2 C at 1.207"}, {"start": "a trial of moments on every atom", "ended": "as the one given"}, {"start": "the largest empty sphere, with a moment", "energy_eV": 2.6, "distance_from_the_cut's_middle_ang": 0.27, "neighbours_ang": "2 C at 1.529, 2 C at 1.596, 1 C at 1.798, 2 C at 1.814, 3 C at 1.836", "moment_muB": 0.32}, {"start": "a shake of the best", "energy_eV": 0.0}], "structure": {"cell_ang": [[2.516, 0.0, 0.0], [0.0, 4.358, 0.0], [-1.258, -0.726, 10.772]], "atoms_ang": ["C 0.028 -0.031 1.169", "C 1.286 0.712 1.513", "C 1.286 0.723 3.061", "C 2.544 1.429 3.572", "C 2.544 1.428 5.101", "C 3.802 2.152 5.605", "C 3.802 2.151 7.134", "C 5.060 2.858 7.645", "C 5.060 2.868 9.193", "C 6.318 3.612 9.537", "C 1.286 2.155 0.855", "C 2.544 2.860 1.435", "C 2.544 2.856 3.024", "C 3.802 3.602 3.534", "C 3.802 3.605 5.092", "C 5.060 4.334 5.614", "C 5.060 4.337 7.172", "C 6.318 5.083 7.682", "C 6.318 5.078 9.271", "C 7.576 5.783 9.851", "H 0.028 4.333 -0.033"]}}, "guest_on_a_face_r2SCAN": {"face": "upper", "height_over_the_host's_outermost_atom_ang": 1.1, "neighbours_ang": "1 C at 1.097", "bader_charge_e": 0.02, "moment_muB": 0.0, "slab_gap_eV": 0.46, "ionisation_energy_of_the_highest_filled_level_which_may_be_a_surface_state_eV": {"upper_face": 3.8, "lower_face": 4.99}, "moment_muB_per_cell": 1.0, "starts_on_the_coarser_mesh": [{"start": "one of the search's", "ended": "as the one given"}, {"start": "one of the search's", "energy_eV": 0.0}, {"start": "a shake of the best", "energy_eV": 0.0}], "structure": {"cell_ang": [[2.516, 0.0, 0.0], [0.0, 4.358, 0.0], [0.0, 0.0, 21.2]], "atoms_ang": ["C 0.000 -0.687 6.053", "C 1.258 1.384 6.766", "C 1.258 0.798 8.306", "C 2.516 1.454 8.877", "C 2.516 1.453 10.359", "C 3.774 2.179 10.873", "C 3.774 2.181 12.420", "C 5.032 2.909 12.930", "C 5.032 2.905 14.498", "C 6.291 3.628 14.991", "C 0.000 2.299 6.757", "C 3.774 4.368 6.058", "C 2.516 2.848 8.280", "C 3.774 3.629 8.718", "C 3.774 3.632 10.359", "C 5.032 4.358 10.873", "C 5.032 4.357 12.417", "C 6.291 5.082 12.918", "C 6.291 5.088 14.512", "C 7.549 5.816 14.879", "H 1.258 3.621 16.088"]}}, "clean_slab_r2SCAN": {"slab_gap_eV": 0.34, "ionisation_energy_of_the_highest_filled_level_which_may_be_a_surface_state_eV": 4.94, "moment_muB_per_cell": 0.0, "largest_move_from_the_crystal's_sites_ang": 1.01, "gain_over_the_plane's_own_cell_by_reconstructing_J_per_m2": 2.14}, "rigid_opening_with_guests_r2SCAN": {"columns": ["opening_ang", "energy_J_per_m2", "traction_GPa", "gap_eV", "largest_moment_muB"], "rows": ["0 | 0.0 | -0.1 | 0.38 | 0.33", "0.25 | 0.61 | 38.2 | 0.54 | 0.4", "0.4 | 1.213 | 41.3 | 0.76 | 0.44", "0.45 | 1.418 | 41.2 | 0.84 | 0.44", "0.65 | 2.212 | 38.1 | 0.95 | 0.47", "0.9 | 3.035 | 24.7 | 0.98 | 0.49", "1.4 | 3.725 | 7.5 | 1.15 | 0.51", "2.2 | 4.037 | 2.07 | 0.96 | 0.54", "apart | 4.143 | – | 0.85 | 0.55"]}, "rigid_opening_clean_r2SCAN": {"columns": ["opening_ang", "energy_J_per_m2", "traction_GPa", "gap_eV", "largest_moment_muB"], "rows": ["0 | 0.0 | -0.05 | 4.38 | –", "0.25 | 1.452 | 93.6 | 3.98 | –", "0.45 | 3.501 | 106.9 | 3.35 | –", "0.65 | 5.602 | 101.8 | 2.49 | –", "0.9 | 7.967 | 87.2 | 1.62 | –", "1.4 | 10.407 | 22.7 | 1.99 | 0.47", "2.2 | 11.225 | 4.02 | 1.82 | 0.53", "apart | 11.421 | – | 1.89 | 0.54"]}, "notes_on_the_results": {"doubts": ["From either of two starts, a single point for PBEsol's value kept under half the moments of the state that it repeats, so it may be another magnetic state's.", "The clean slab's relaxation reaches its held middle, whose bonds changed by up to 6.5% and whose forces reach 1.4 eV/Å. So a thicker slab may give a lower work.", "The parted crystal is nearly as low as the guests' form in the crystal, or lower. So that form is probably only metastable, and a crack with the guests on its faces, which wasn't searched, may lie lower."]}, "run_times": ["r²SCAN relaxation of the crystal, in VASP (2 atoms): 60 s on 16 vCPUs (AMD EPYC).", "a search of cuts and their faces on the learned potential PET-MAD (10 atoms): 128 s on 16 vCPUs (AMD EPYC).", "r²SCAN relaxation of a slab, in VASP, 8 runs (10 to 21 atoms): 119 to 934 s each on 16 vCPUs (AMD EPYC, Intel Xeon).", "r²SCAN relaxation of a slab, from a shake, in VASP, 3 runs (10 to 21 atoms): 486 to 1,602 s each on 16 vCPUs (AMD EPYC).", "a search of faces in a wider cell on the learned potential PET-MAD (20 atoms): 168 s on 16 vCPUs (Intel Xeon).", "a search of a guest's sites on the learned potential PET-MAD, 2 runs (20 atoms): 150 to 174 s each on 16 vCPUs (AMD EPYC, Intel Xeon).", "r²SCAN single point of the closed cell, in VASP, 5 runs (20 to 21 atoms): 38 to 323 s each on 16 vCPUs (AMD EPYC, Intel Xeon).", "r²SCAN single point of a slab, in VASP, 9 runs (20 to 21 atoms): 70 to 957 s each on 16 vCPUs (AMD EPYC, Intel Xeon).", "r²SCAN single point of a partly opened cut, in VASP, 18 runs (20 to 21 atoms): 103 to 1,250 s each on 16 vCPUs (AMD EPYC, Intel Xeon).", "PBEsol relaxation of the crystal, in VASP (2 atoms): 18 s on 16 vCPUs (AMD EPYC).", "PBEsol single point of the closed cell, in VASP, 3 runs (20 to 21 atoms): 39 to 268 s each on 16 vCPUs (AMD EPYC, Intel Xeon).", "PBEsol single point of a slab, in VASP, 5 runs (20 to 21 atoms): 97 to 248 s each on 16 vCPUs (AMD EPYC, Intel Xeon).", "PBEsol single point of a partly opened cut, in VASP, 3 runs (20 to 21 atoms): 82 to 247 s each on 16 vCPUs (AMD EPYC, Intel Xeon).", "r²SCAN+rVV10 single point of the closed cell, in VASP, 2 runs (20 to 21 atoms): 113 to 492 s each on 16 vCPUs (AMD EPYC).", "r²SCAN+rVV10 single point of a slab, in VASP, 5 runs (20 to 21 atoms): 295 to 475 s each on 16 vCPUs (AMD EPYC, Intel Xeon).", "r²SCAN+rVV10 single point of a partly opened cut, in VASP, 2 runs (20 to 21 atoms): 186 to 451 s each on 16 vCPUs (AMD EPYC).", "HSE06 single point of the closed cell, in VASP, 2 runs (20 to 21 atoms): 280 to 759 s each on 32 vCPUs (AMD EPYC).", "HSE06 single point of a slab, in VASP, 2 runs (20 to 21 atoms): 1,089 to 2,059 s each on 32 vCPUs (AMD EPYC, Intel Xeon).", "a search of a guest's sites under the faces on the learned potential PET-MAD, 2 runs (20 atoms): 40 to 45 s each on 16 vCPUs (Intel Xeon).", "a search of a guest's sites in the crystal on the learned potential PET-MAD (20 atoms): 112 s on 16 vCPUs (AMD EPYC).", "r²SCAN relaxation of the crystal with its guest, in VASP, 3 runs (21 atoms): 418 to 723 s each on 16 vCPUs (AMD EPYC).", "r²SCAN relaxation of the crystal with its guest, from a shake, in VASP (21 atoms): 1,218 s on 16 vCPUs (AMD EPYC)."]}